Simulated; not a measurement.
{"material": "Fm-3m TiC(100) on Fm-3m SrPo(100)", "family": "metals on semiconductors and insulators", "design": {"substrate": "SrPo", "film": "TiC", "fit": 1}, "method": "One abrupt interface between two stoichiometric slabs in vacuum, at 0 K, with the film strained to the substrate. Indices are on the axes of each space group's standard setting. Each crystal was relaxed beforehand in r²SCAN+rVV10 in VASP. The learned potential PET-MAD ranked its faces and endings, and with D3 chose the arrangement, and but for magnetic metals and some other magnets set the film's thinning and inner displacements and each slab's far face, which DFT holds as they are. r²SCAN+rVV10 in our DFT code (PAW, 480 eV, dipole correction) relaxed up to 6 Å on each side of the interface, and the same atoms of each slab alone, for up to three pairs of endings. The values are those of the pair with the highest work of separation less the cost of its two cuts, which is the potential's less what the bare slabs gain in DFT. Band edges are those of the unstrained bulk crystals in HSE06, plus any spin–orbit shift from r²SCAN in VASP, lined up by the atoms' potentials in each slab's middle, and followed to the interface along any field there.", "check_against_measurements": {"summary": "The barriers were compared with published measurements on 249 pairs, whatever face was measured and with a pair's two barriers related by its measured gap, and were 0.45 eV off for electrons and 0.53 for holes (root mean square), with the largest misses on wide gaps. Their differences between two substrates under one metal beat predicting none, though for electrons only narrowly without the gaps of over 5 eV, but those between two metals on one substrate didn't: they were 0.44 eV off against 0.38, though 70% of those measured at 0.2 eV or more had the right sign. The works were compared with those of 62 pairs, mostly from liquid drops on ceramics or glass and then raised by 28% (the median by which the solid metals' calculated surface energies exceed their liquids' measured surface tensions), and were 0.76 J/m² too high on average, most of all on nitrides, SiC and diamond, and their differences were worse than predicting none (1.04 against 0.54 J/m²). The dipole is unchecked. Where two metals' barriers were calculated to differ by 0.65 eV or more, the measured difference was typically a third of that, so a ranking of metals is the calculation's, and may not hold in real contacts. The 25 electron barriers that were calculated at 0.6 eV or less, with 1.5 eV or more for holes, were 0.5 eV too low on average. About a fifth of the library was added after this comparison: most of its magnets, ordered alloys and semimetals, every crystal of over 24 atoms, and those with Pr, Nd or a noble gas. Eleven electron barriers with those metals, seven of them Cr's, were then 0.77 eV off, or 0.43 without Cr on BN, which was 2.2 eV too low. Three more were stopped unfinished.", "properties": {"electron barrier": {"bar": "missed, with an error in a change of substrate of 0.63 eV, against a bar of 0.40 and 1.31 for predicting no change", "least_change_taken_as_resolved": "0.65 eV"}, "hole barrier": {"bar": "missed, with an error in a change of substrate of 0.80 eV, against a bar of 0.40 and 1.71 for predicting no change", "least_change_taken_as_resolved": "0.8 eV"}}, "failed": {"a barrier's change between two metals on one substrate": "an error of 0.44 eV, against a bar of 0.40 and 0.38 for predicting no change", "work of separation": "an error in a change of 1.04 J/m², against a bar of 0.45 and 0.54 for predicting no change"}}, "warnings": ["Nothing tests how far the two crystals would react in time, or whether this interface could be grown. Other faces, endings or oxygen contents can give very different values."], "caution": "Some of these results are doubtful; see the notes after them.", "substrate": {"formula": "SrPo", "space_group": "Fm-3m", "lattice_lengths_A": [6.816, 6.816, 6.816], "face": "(100)", "cells_in_the_ending": 1, "outer_planes_before_relaxing": "SrPo, SrPo at 3.4 Å", "on_the_relaxed_bare_face": "each element's outermost atom lies at a depth of 0.0 Å for Po and 0.2 Å for Sr", "hse06_gap_eV": 1.49, "r2scan_rvv10_gap_without_spin_orbit_coupling_eV": 1.92, "spin_orbit_coupling_included": true, "bare_ionisation_energy_eV": 3.97, "bare_electron_affinity_eV": 2.48}, "film": {"formula": "TiC", "space_group": "Fm-3m", "lattice_lengths_A": [4.326, 4.326, 4.326], "face": "(100)", "cells_in_the_ending": 1, "outer_planes_before_relaxing": "TiC, TiC at 2.2 Å", "on_the_relaxed_bare_face": "each element's outermost atom lies at a depth of 0.0 Å for C and 0.1 Å for Ti", "note": "The lattice lengths are the unstrained crystal's, and the bare levels the strained film's.", "bare_work_function_eV": 4.64}, "fit": "5 cells of TiC(100) on 2 of SrPo(100), with [031] along [001], in 46.5 Å² and 84 atoms; the film is strained by −0.4% and −0.4% in the plane and +0.4% along its normal", "values": {"electron_barrier_eV": 1.6, "hole_barrier_eV": -0.11, "work_of_separation_J_per_m2": 0.59, "shortest_distance_across_A": 2.86, "interface_dipole_eV": 0.56}, "standard_errors": {"electron_barrier_eV": 0.11, "hole_barrier_eV": 0.11, "interface_dipole_eV": 0.11}, "definitions": {"electron_barrier_eV": "The substrate's conduction edge less the Fermi level.", "hole_barrier_eV": "The Fermi level less the substrate's valence edge.", "work_of_separation_J_per_m2": "The energy to part the interface into two relaxed slabs, with the film still strained.", "shortest_distance_across_A": "The shortest distance between an atom of the substrate and one of the film.", "interface_dipole_eV": "How far joining raises the film's levels against the substrate's, from where a common vacuum level puts them.", "standard_errors": "Rough allowances for tied endings, a field in a slab, charge in r²SCAN's bands or a semimetal's gap on the k-mesh. They aren't statistical, and leave out the method's own error."}, "search": ["the learned potential PET-MAD, with D3's dispersion, relaxed 32 placings, and has a work of separation of 0.71 J/m² for this one", "SrPo ends, before relaxing and in one cell of its face, in SrPo, SrPo at 3.4 Å", "TiC ends, before relaxing and in one cell of its face, in TiC, TiC at 2.2 Å"], "other_endings": [], "bonding": "shortest distance across 2.86 Å (C–Sr, the film's atom first); contacts within 1.17 times their covalent radii and 0.7 Å of both atoms' shortest: C–Sr 2.2 per nm² at 2.86 Å, Ti–Sr 2.2 per nm² at 3.20 Å, Ti–Po 8.6 per nm² at 3.38–3.47 Å", "structure": {"cell_A": [[4.819, 4.819, 0.0], [-4.819, 4.819, 0.0], [0.0, 0.0, 44.8]], "symbols": "Sr Po Sr Po Sr Po Sr Po Sr Po Sr Po Sr Po Sr Po Sr Po Sr Po Sr Po Sr Po Ti C Ti C Ti C Ti C Ti C Ti C Ti C Ti C Ti C Ti C Ti C Ti C Ti C Ti C Ti C Ti C Ti C Ti C Ti C Ti C Ti C Ti C Ti C Ti C Ti C Ti C Ti C Ti C Ti C Ti C", "substrate_atoms": 24, "positions_from_the_learned_potential_A": [[2.4, 2.42, 7.13], [-0.01, 4.83, 7.01], [-0.0, 0.01, 10.42], [2.41, 2.41, 10.45], [2.41, 2.41, 13.82], [-0.0, 4.82, 13.82], [0.0, 0.0, 17.23], [-2.41, 7.23, 17.23], [-2.41, 7.22, 20.62], [0.0, 9.62, 20.61], [-0.01, 9.62, 24.06], [-2.42, 7.2, 23.93], [2.4, 7.24, 7.13], [4.81, 4.83, 7.01], [-0.0, 4.83, 10.42], [2.41, 7.23, 10.45], [2.41, 7.23, 13.82], [4.82, 4.82, 13.82], [0.0, 4.82, 17.23], [2.41, 7.23, 17.23], [-2.4, 2.4, 20.62], [0.01, 4.82, 20.59], [0.02, 4.79, 24.01], [2.43, 7.21, 23.94], [0.12, 4.72, 37.69], [-0.85, 6.64, 37.79], [-0.85, 6.64, 35.6], [0.12, 4.71, 35.62], [0.12, 4.72, 33.45], [-0.85, 6.64, 33.46], [-0.85, 6.64, 31.29], [0.12, 4.71, 31.27], [0.12, 4.71, 29.12], [-0.85, 6.64, 29.11], [-0.85, 6.68, 27.02], [0.11, 4.72, 26.8], [3.01, 3.75, 37.69], [2.05, 5.68, 37.79], [2.05, 5.68, 35.6], [3.01, 3.75, 35.62], [3.01, 3.75, 33.45], [2.05, 5.68, 33.46], [2.04, 5.68, 31.29], [3.01, 3.75, 31.29], [2.99, 3.76, 29.15], [2.04, 5.68, 29.1], [2.07, 5.69, 27.01], [3.03, 3.79, 26.97], [-0.85, 1.82, 37.69], [-1.81, 3.75, 37.79], [-1.81, 3.75, 35.6], [-0.85, 1.82, 35.62], [-0.85, 1.82, 33.45], [-1.81, 3.75, 33.46], [-1.81, 3.75, 31.29], [-0.85, 1.83, 31.28], [-0.84, 1.84, 29.14], [-1.8, 3.75, 29.1], [-1.84, 3.75, 27.0], [-0.81, 1.8, 26.96], [-2.77, 5.68, 37.69], [1.08, 2.79, 37.79], [1.08, 2.79, 35.6], [-2.77, 5.68, 35.62], [-2.77, 5.68, 33.45], [1.08, 2.79, 33.46], [1.08, 2.79, 31.29], [-2.77, 5.68, 31.29], [-2.76, 5.68, 29.15], [1.08, 2.79, 29.1], [1.09, 2.76, 26.98], [-2.79, 5.64, 26.97], [1.08, 7.61, 37.69], [-4.7, 4.71, 37.79], [-4.7, 4.72, 35.6], [1.08, 7.61, 35.62], [1.08, 7.61, 33.45], [-4.7, 4.71, 33.46], [-4.7, 4.72, 31.3], [1.08, 7.6, 31.29], [1.08, 7.59, 29.15], [-4.7, 4.72, 29.18], [-4.7, 4.71, 27.19], [1.04, 7.62, 26.99]], "relaxed_positions_A": [[2.4, 2.42, 7.13], [-0.01, 4.83, 7.01], [-0.0, 0.01, 10.42], [2.41, 2.41, 10.45], [2.41, 2.41, 13.82], [0.0, 4.82, 13.82], [0.0, 0.0, 17.23], [-2.41, 7.23, 17.23], [-2.4, 7.22, 20.59], [0.01, 9.62, 20.62], [0.01, 9.62, 24.02], [-2.38, 7.18, 23.97], [2.4, 7.24, 7.13], [4.81, 4.83, 7.01], [-0.0, 4.83, 10.42], [2.41, 7.23, 10.45], [2.41, 7.23, 13.82], [4.82, 4.82, 13.82], [0.0, 4.82, 17.23], [2.41, 7.23, 17.23], [-2.4, 2.4, 20.59], [0.01, 4.81, 20.6], [0.05, 4.77, 23.99], [2.44, 7.21, 23.97], [0.11, 4.73, 37.74], [-0.86, 6.65, 37.84], [-0.86, 6.66, 35.65], [0.1, 4.73, 35.66], [0.11, 4.73, 33.5], [-0.86, 6.65, 33.51], [-0.86, 6.65, 31.34], [0.11, 4.73, 31.32], [0.11, 4.73, 29.18], [-0.86, 6.65, 29.15], [-0.87, 6.68, 27.05], [0.1, 4.73, 26.85], [3.0, 3.76, 37.74], [2.03, 5.69, 37.84], [2.03, 5.69, 35.65], [3.0, 3.76, 35.66], [3.0, 3.76, 33.5], [2.03, 5.69, 33.51], [2.03, 5.69, 31.34], [3.0, 3.76, 31.33], [2.98, 3.76, 29.2], [2.03, 5.69, 29.15], [2.05, 5.7, 27.04], [3.02, 3.8, 27.0], [-0.86, 1.84, 37.74], [-1.82, 3.76, 37.84], [-1.82, 3.76, 35.65], [-0.86, 1.83, 35.66], [-0.86, 1.84, 33.5], [-1.82, 3.76, 33.51], [-1.82, 3.76, 31.34], [-0.86, 1.84, 31.33], [-0.86, 1.85, 29.2], [-1.81, 3.76, 29.15], [-1.85, 3.76, 27.04], [-0.82, 1.81, 26.99], [-2.79, 5.69, 37.74], [1.07, 2.8, 37.84], [1.07, 2.8, 35.65], [-2.79, 5.69, 35.66], [-2.79, 5.69, 33.5], [1.07, 2.8, 33.51], [1.07, 2.8, 31.34], [-2.78, 5.69, 31.33], [-2.77, 5.7, 29.2], [1.07, 2.81, 29.14], [1.08, 2.78, 27.03], [-2.81, 5.66, 27.0], [1.07, 7.62, 37.74], [-4.71, 4.73, 37.84], [-4.71, 4.73, 35.65], [1.07, 7.62, 35.66], [1.07, 7.62, 33.5], [-4.71, 4.73, 33.51], [-4.71, 4.73, 31.34], [1.07, 7.62, 31.33], [1.07, 7.6, 29.2], [-4.71, 4.73, 29.21], [-4.71, 4.73, 27.21], [1.03, 7.64, 27.01]], "largest_force_eV_per_A": 0.024}, "notes_on_the_results": {"known_limit": "Against measurements of liquid metals on crystals with a gap, this method's works of separation did worse than predicting no change. They are those of ideal, clean faces, and can be many times the measured ones, above all on diamond, SiC and nitrides. SrPo's gap here, which adds spin–orbit shifts from r²SCAN in VASP to HSE06's edges at a set of k-points, is probably wider than HSE06's own. ", "warnings": ["A negative barrier's size isn't reliable, since the edges were corrected after the charge had settled, and the k-mesh misses the band's extremum. It means that there is little or no barrier, and that the other is about the gap."]}, "run_times": ["structure search with the learned potential PET-MAD and D3 (84 atoms): 89 s on 16 vCPUs (AMD EPYC).", "r²SCAN+rVV10 potentials and edges of a bulk crystal in our DFT code (2 atoms): 3 s on 16 vCPUs (AMD EPYC).", "HSE06 band edges of a bulk crystal in our DFT code (2 atoms): 10 s on 16 vCPUs (AMD EPYC).", "r²SCAN+rVV10 relaxation of a slab in our DFT code, 2 runs (24 to 84 atoms): 74 to 1,140 s each on 16 vCPUs (AMD EPYC, Intel Xeon).", "r²SCAN+rVV10 single point of a slab in our DFT code, 2 runs (24 to 84 atoms): 181 to 1,011 s each on 16 vCPUs (AMD EPYC, Intel Xeon).", "r²SCAN+rVV10 relaxation of a slab in our DFT code (60 atoms): 55 s on 16 vCPUs (AMD EPYC).", "r²SCAN+rVV10 single point of a slab in our DFT code (60 atoms): 85 s on 16 vCPUs (AMD EPYC)."]}